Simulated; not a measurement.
{"formula": "RbKReH9", "space_group": "Pnma", "property": "effective masses", "method": {"name": "r²SCAN without spin–orbit coupling or phonons, as the bare bands' conductivity masses, averaged over each edge's carriers at 300 K", "program": "The DFT code and BoltzTraP2 26.3.1"}, "notes": ["A carrier's mass is the harmonic mean over directions.", "The distance to the next band is the least at one k-point, among the states within 0.1 eV of the edge.", "Spin–orbit coupling on its heavy atoms can change the masses markedly.", "Spin–orbit coupling splits a degenerate valence top, and can make the holes' density-of-states mass lighter.", "Coordinates of k are in the reciprocal axes of the conventional cell.", "The remaining notes are on the crystal's structure and ground state.", "The gap in r²SCAN is typically 20 to 30% too narrow, by our tests."], "caution": "Some of these results are doubtful; see the notes after them.", "structure": {"cell": {"a": 9.423, "b": 5.678, "c": 11.677}, "sites": [["Rb", "4c", 0.1355, 0.25, 0.0706], ["K", "4c", 0.0422, 0.25, 0.6608], ["Re", "4c", 0.2396, 0.25, 0.3751], ["H", "4c", 0.0644, 0.25, 0.3546], ["H", "4c", 0.3154, 0.25, 0.5054], ["H", "4c", 0.3417, 0.25, 0.2584], ["H", "8d", 0.1341, 0.537, 0.8803], ["H", "8d", 0.1605, 0.0411, 0.4583], ["H", "8d", 0.1904, 0.0336, 0.2834]], "relaxed_in": "r²SCAN", "starting_structure": "a guess, made by putting other elements into another crystal's structure, and relaxing or resizing it with learned potentials"}, "values": {"electron_mass_mₑ": 4.0, "electron_masses_by_direction_mₑ": {"along c": 3.1, "along b": 4.7, "along a": 4.8}, "electron_density_of_states_mass_mₑ": 7.0, "effective_density_of_conduction_states_at_300_K_per_cm3": 4.6e+20, "conduction_bottom_at": "near k = (0.39, 0, 0)", "distance_to_the_next_conduction_band_eV": 0.0, "hole_mass_mₑ": 13, "hole_masses_by_direction_mₑ": {"along b": 9.6, "along c": 13, "along a": 17}, "hole_density_of_states_mass_mₑ": 19, "effective_density_of_valence_states_at_300_K_per_cm3": 2.2e+21, "valence_top_at": "zone-boundary point k = (0, 0.5, 0)", "distance_to_the_next_valence_band_eV": 0.0}, "ground_state": {"method": "r²SCAN", "program": "dft", "energy_above_hull_meV_per_atom": 10, "magnetic_order": "none"}, "notes_on_the_results": {"notes": ["Two bands meet at the valence top, to within 5 meV.", "HSE06 puts the conduction bottom at Γ, so the electrons' masses may differ from these.", "HSE06 puts the valence top near k = (0.5, 0.25, 0), so the holes' masses may differ from these."], "on_the_method": {"known_error": "We have no test on bands as narrow as its electrons' and holes', whose masses depend strongly on the functional, and whose real carriers often hop as small polarons."}}, "run_times": {"this_property": ["r²SCAN single point with band energies, 6 runs (48 atoms, 16 k-points): from 9 s (bands at 24 k-points) to 37 s (bands at 320 k-points) on 16 vCPUs, summing to 2.8 min.", "r²SCAN single point with band energies (48 atoms, 16 k-points, bands at 2 k-points): 11 s on 4 vCPUs (AMD EPYC).", "BoltzTraP2, band interpolation and Boltzmann transport (48 atoms, 17 bands, 515 irreducible k-points): 11 s on 4 vCPUs (AMD EPYC).", "Together these used 46 vCPU-minutes."]}}